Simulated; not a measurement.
{"material": "P-3m1 SbTe(0001) on P6₃mc AlN(11-20)", "family": "junctions of semiconductors and insulators", "design": {"substrate": "AlN", "film": "SbTe", "fit": 1}, "method": "Our DFT code. r²SCAN+rVV10 with PAW at 480 eV and a dipole correction, on two stoichiometric slabs that meet at one interface, in vacuum. A metal's slab is about 12 Å thick, and another's about 18 to 22 Å, or less in the densest crystals. The learned potential PET-MAD, with D3, thins the strained film, relaxes each slab's far face, and searches the placings of a few stored endings. It moves a magnetic metal, and some other magnets, only as a whole, and those thin as a usual metal does. For up to three pairs of endings, DFT then relaxes up to 6 Å on each side of the interface, with the rest of the film rigid, and the same atoms of each slab alone. The values are those of the pair with the highest work of separation less the cost of its two cuts, which is the potential's less what the bare slabs gain in DFT. Band edges are the unstrained bulk crystals' in HSE06, plus spin–orbit shifts from r²SCAN in VASP where an element is as heavy as Cu (in a magnet, only with Se, Br, Te or I). They are lined up by the atoms' potentials in each slab's middle, and followed to the interface along any field there. Where a metal's carriers enter r²SCAN's own bands, they are read just behind the relaxed atoms. The crystals were relaxed once beforehand in VASP's r²SCAN+rVV10, and PET-MAD ranked their faces.", "check_against_measurements": {"summary": "The valence offsets were compared with published measurements on 103 pairs, whatever face was measured, and the conduction offsets on 40, many of them derived from measured gaps. They were 0.91 and 0.93 eV off (root mean square). Half of the valence offsets were within 0.38 eV, but 19 missed by over 1 eV, and the worst by 3.9 eV. Sorted afterwards, those with a face that is said to be made neutral by a partly filled plane, or with a warning of a field, did no better than predicting no change, and those with a gap of over 6 eV were about 1.2 eV off. The work and the dipole are unchecked. About a fifth of the library was added after this comparison: most of its magnets, ordered alloys and semimetals, every crystal of over 24 atoms, and those with Pr, Nd or a noble gas.", "properties": {"valence offset": {"bar": "missed, with a mean error in a change of 0.92 eV, against a bar of 0.35 and 1.76 for predicting no change", "least_change_taken_as_resolved": "0.95 eV"}, "conduction offset": {"bar": "missed, with a mean error in a change of 0.70 eV, against a bar of 0.35 and 1.42 for predicting no change", "least_change_taken_as_resolved": "0.95 eV"}}}, "no_result": "The band edges of bulk SbTe couldn't be calculated, so no DFT was run on the interface. The electrons did not reach self-consistency.", "run_times": ["r²SCAN+rVV10 potentials and edges of a bulk crystal in our DFT code, 2 runs (4 to 12 atoms): 4 to 6 s each on 16 vCPUs (AMD EPYC).", "HSE06 band edges of a bulk crystal in our DFT code, 2 runs (4 to 12 atoms): 8 to 38 s each on 16 vCPUs (AMD EPYC, Intel Xeon).", "a step, with no result: 763 s on 16 vCPUs (AMD EPYC).", "structure search with the learned potential PET-MAD and D3 (204 atoms): 655 s on 16 vCPUs (AMD EPYC)."]}